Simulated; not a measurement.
{"formula": "Na3LuF7", "space_group": "Cm", "property": "magnetic ground state among collinear orders", "method": {"name": "r²SCAN", "program": "dft", "known_error": "On oxides and halides that come out as metals without a U in our tests, it told rightly whether a magnet has a net moment or is an antiferromagnet in 25 of 44, and gave moments to 32 of 38 that have no magnetic order. Its competing phases and elements may have used any of our builds. Put on one zero, their energies agreed within 0.13 meV per atom in nine of ten, but about one magnetic run in fifty ended in another state."}, "notes": ["The moments are spins alone, and a site's is that within a sphere whose radius is about 0.4 of its atom's shortest bond.", "A label such as F4 counts that element's sites, in the structure's order.", "r²SCAN can give a metal moments that are too large, or that the real one lacks, and can choose the wrong order."], "caution": "Some of these results are doubtful; see the notes after them.", "structure": {"cell": {"a": 7.923, "b": 7.786, "c": 6.202, "beta": 128.33}, "sites": [["Na", "2a", 0, 0, 0], ["Na", "4b", 0.0046, 0.2727, 0.5359], ["Lu", "2a", 0.4481, 0, 0.9892], ["F", "2a", 0.107, 0, 0.6965], ["F", "2a", 0.3615, 0, 0.2545], ["F", "2a", 0.6625, 0, 0.8902], ["F", "4b", 0.1315, 0.2846, 0.2664], ["F", "4b", 0.3706, 0.2448, 0.7723]], "relaxed_in": "r²SCAN", "starting_structure": "a guess, made by putting other elements into another crystal's structure, and relaxing or resizing it with learned potentials"}, "values": {"magnetic_order": "ferromagnetic", "kind_of_order_is_decided_in_this_method": false, "net_moment_μB_per_formula_unit": 1.0, "magnetisation_T": 0.078, "site_moments_μB": {"Lu": 0.1, "F4": 0.24, "F5": 0.22}, "spin_polarisation_at_fermi_level_percent": -99, "whole_band_gap_of_the_insulating_spin_eV": 7.29, "list_of_orders": [{"order": "parallel spins", "energy_meV_per_magnetic_atom": 0}, {"order": "spins opposed in none of the F4–F4 pairs at 3.35 Å and 2/3 of the F5–F5 pairs at 3.97 Å", "energy_meV_per_magnetic_atom": 0.1}, {"order": "spins opposed in all of the F4–F4 pairs at 3.35 Å and 1/3 of the F5–F5 pairs at 3.97 Å", "energy_meV_per_magnetic_atom": 4.8}]}, "ground_state": {"method": "r²SCAN", "program": "dft", "energy_above_hull_meV_per_atom": 60}, "notes_on_the_results": {"notes": ["By their coarse meshes of k-points, the list's energies can be several meV off.", "The polarisation is averaged over about 0.1 eV, and is negative since it favours the minority spin.", "The magnetic order is undecided, since the lowest states are too close to rank with confidence. One of them has opposed spins and no net moment, and the values are for another.", "This is the lowest state found from 19 collinear starts. The list's distances and energies, per magnetic atom, are from rougher runs with fewer k-points, on the structure relaxed from parallel spins. With the full k-points, and relaxed only where that promised a gain, the best other state lies within 0.1 meV per magnetic atom of it. The list leaves out further states, from +5.8 up. The atoms that count as magnetic here are 4/7 of the F.", "It is a half-metal, with its gap in the majority spin. The crystal's carriers and moments are those of holes in its anions' p bands. A functional without exact exchange spreads such holes too far, and so can a hybrid on the same symmetric structure. A real crystal would probably trap them, on single anions or in bonds between two, and not be a magnetic metal."]}}